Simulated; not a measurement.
{"formula": "Ba2Cu", "space_group": "C2/m", "property": "Bader charges", "method": {"name": "r²SCAN, with Bader's analysis of the density", "program": "our DFT code", "known_error": "In our tests on over 100 crystals, our DFT code's and VASP's mean charges of an element differed by 0.01 e in the median, and by about 0.3 e at most, in perchlorates, where our DFT code's match a calculation with all the electrons."}, "notes": ["Sites are numbered by element in the order of the structure's list, and are given only where an element's atoms differ by 0.05 e or more.", "A Bader charge is not an oxidation state: in a salt it's usually smaller, and in an alloy it also counts how the atoms share the space.", "Our own script averages the atoms' charges, and gives any maximum of the density on a bond between two like atoms of a non-metal or metalloid to those atoms."], "caution": "Some of these results are doubtful; see the notes after them.", "structure": {"cell": {"a": 15.134, "b": 4.442, "c": 10.145, "beta": 130.25}, "sites": [["Ba", "4i", 0.085, 0, 0.4009], ["Ba", "4i", 0.3262, 0, 0.9219], ["Cu", "4i", 0.4047, 0, 0.3475]], "relaxed_in": "r²SCAN", "starting_structure": "a guess, made by putting other elements into a known structure and scaling its cell"}, "values": {"mean_charges_e": null}, "ground_state": {"method": "r²SCAN", "program": "our DFT code", "energy_above_hull_meV_per_atom": 56, "magnetic_order": "ferromagnetic", "kind_of_order_is_decided_in_this_method": false}, "notes_on_the_results": {"notes": ["A run for this analysis departs from the ground state's: a moment differs by 0.16 μB. So one of the two isn't converged, or they are in different states. For that reason its figures, which follow, don't count as the crystal's values.", "Bader charges, in e, as each element's mean: Ba +0.66 and Cu −1.31.", "Where an element's atoms differ, their charges by site are: Ba1 +0.74 and Ba2 +0.57.", "The atoms' regions have mean volumes, in Å³, of: Ba 46.1 and Cu 37.9.", "The remaining notes are on the crystal's structure and ground state.", "Another structure of this formula, one built by analogy with a form of Ca₂Cu, in space group Pnma, lies 42 meV per atom below the crystal.", "The magnetic order is undecided, since no order with opposed spins was tried. DFT often gives a metal weak moments that the real one lacks, so this one's may not be real."]}, "run_times": {"this_property": ["Our DFT code, r²SCAN single point with Bader charges, 2 runs (6 atoms, 375 k-points, spin-polarised): 2.3 to 3.6 min each on 16 vCPUs (Intel Xeon)."]}}